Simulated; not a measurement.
{"material": "P-3m1 Bi₄GeTe₇(0001) on Fm-3m PbS(111)", "family": "junctions of semiconductors and insulators", "design": {"substrate": "PbS", "film": "Bi4GeTe7", "fit": 1}, "method": "Our DFT code. r²SCAN+rVV10 with PAW at 480 eV and a dipole correction, on two stoichiometric slabs that meet at one interface, in vacuum. A metal's slab is about 12 Å thick, and another's about 18 to 22 Å, or less in the densest crystals. The learned potential PET-MAD, with D3, thins the strained film, relaxes each slab's far face, and searches the placings of a few stored endings. It moves a magnetic metal, and some other magnets, only as a whole, and those thin as a usual metal does. For up to three pairs of endings, DFT then relaxes up to 6 Å on each side of the interface, with the rest of the film rigid, and the same atoms of each slab alone. The values are those of the pair with the highest work of separation less the cost of its two cuts, which is the potential's less what the bare slabs gain in DFT. Band edges are the unstrained bulk crystals' in HSE06, plus spin–orbit shifts from r²SCAN in VASP where an element is as heavy as Cu (in a magnet, only with Se, Br, Te or I). They are lined up by the atoms' potentials in each slab's middle, and followed to the interface along any field there. Where a metal's carriers enter r²SCAN's own bands, they are read just behind the relaxed atoms. The crystals were relaxed once beforehand in VASP's r²SCAN+rVV10, and PET-MAD ranked their faces.", "check_against_measurements": {"summary": "The valence offsets were compared with published measurements on 103 pairs, whatever face was measured, and the conduction offsets on 40, many of them derived from measured gaps. They were 0.91 and 0.93 eV off (root mean square). Half of the valence offsets were within 0.38 eV, but 19 missed by over 1 eV, and the worst by 3.9 eV. Sorted afterwards, those with a face that is said to be made neutral by a partly filled plane, or with a warning of a field, did no better than predicting no change, and those with a gap of over 6 eV were about 1.2 eV off. The work and the dipole are unchecked. About a fifth of the library was added after this comparison: most of its magnets, ordered alloys and semimetals, every crystal of over 24 atoms, and those with Pr, Nd or a noble gas.", "properties": {"valence offset": {"bar": "missed, with a mean error in a change of 0.92 eV, against a bar of 0.35 and 1.76 for predicting no change", "least_change_taken_as_resolved": "0.95 eV"}, "conduction offset": {"bar": "missed, with a mean error in a change of 0.70 eV, against a bar of 0.35 and 1.42 for predicting no change", "least_change_taken_as_resolved": "0.95 eV"}}}, "known_limit": "Our DFT code often warns that a k-mesh, which is shifted off Γ, lacks the crystal's symmetry. For 107 bulk crystals with that warning, the HSE06 gaps were within 0.1 eV of VASP's. Its effect on the slabs is untested.", "no_result": "The band edges of bulk Bi₄GeTe₇ couldn't be calculated, so no DFT was run on the interface. The electrons did not reach self-consistency.", "run_times": ["structure search with the learned potential PET-MAD and D3 (52 atoms): 124 s on 16 vCPUs (AMD EPYC).", "r²SCAN+rVV10 potentials and edges of a bulk crystal in our DFT code, 2 runs (2 to 12 atoms): 5 to 7 s each on 16 vCPUs (AMD EPYC).", "HSE06 band edges of a bulk crystal in our DFT code, 2 runs (2 to 12 atoms): 8 to 29 s each on 16 vCPUs (AMD EPYC)."]}